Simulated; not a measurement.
{"reaction": "SiH2I2 + CH3SH → SiH2ISCH3 + HI", "what": "Protolysis in the gas: the CH3S of CH3SH takes the place of I on Si, and that leaves with its H.", "about": "One reaction of two uncharged molecules in the gas. The first is a precursor for atomic layer or chemical vapour deposition, a fragment of one or the product of its earlier exchanges, and the other a co-reactant, etchant, by-product or radical that it may meet. Such reactions run where doses overlap, and are only analogues of those on a surface. The reaction was listed by rule, so the same pair may react faster in another way, and its molecules may never have been made. Each is taken as a monomer, though some, such as BH3 and many of Al's, dimerise. Formulas show which atoms are joined, and no multiple bonds.", "method": {"program": "PySCF 2.15.1, in Gaussian basis sets with density fitting. Elements beyond Kr have scalar-relativistic core potentials, and lighter ones no relativity.", "search": "The learned potential OrbMol-v2 searched each molecule's shapes, conformers and spins. It sought the path from random guesses with the bonds half made, and by drawing the free molecules together, and followed each saddle down on both sides. Isomers of one complex are taken to interconvert freely.", "structures": "The lowest few forms of each molecule and the lowest path's saddles were relaxed in ωB97X-D3(BJ), in def2-TZVP with def2-SVP on C and H. So were that path's intermediates, and the reactants' complex and the deepest one where the potential binds them by over 34 kJ/mol, in one whole spin. That functional also gave the harmonic vibrations (by finite differences), the dipoles, the Mayer bond orders and the Hirshfeld charges, whose free atoms are spherical, spin-restricted Hartree–Fock ones.", "energies": "Single points on those structures in def2-TZVPD, with no counterpoise correction. ωB97M-V is the main method, and each molecule has the spin that is lowest in it. Open shells are unrestricted, and so is a singlet saddle, pair's complex or molecule with a partly filled d shell, where ωB97X-D3(BJ) finds that lower. Those states were tested for stability only in that functional, from which the others start. The d⁰ molecules of Cr, Ru and Os were tested too, unless a doubt says otherwise, but are taken as open shells only where all four functionals prefer that by 8 kJ/mol or more, since exact exchange favours it. Other singlet molecules are restricted and untested. r²SCAN has no exact exchange, and usually puts barriers too low. Spin–orbit coupling is left out, but for the levels of free O, OH and halogen atoms, which are from separate first-order PBE0 runs in our DFT code.", "CCSD(T)": "On restricted Hartree–Fock orbitals with a frozen core, in def2-TZVPP, plus MP2's change on going to def2-QZVPP. It isn't extrapolated to a complete basis. Transition metals' outer s and p shells, and the d shells of Ga to Br and In to I, are correlated in these valence bases with no counterpoise correction, which overbinds their saddles and complexes (by up to 26 kJ/mol, or 39%, in a few tests in MP2).", "thermal_terms": "Ideal gases at 1 bar, of rigid rotors with unscaled harmonic vibrations, each in one conformer. The entropy of modes under about 100 cm⁻¹ is damped by Grimme's formula. All the methods share these terms.", "rates": "Transition-state theory from the free reactants over each saddle, with Eckart's tunnelling. That is in series with their meeting, as hard spheres 5 Å across, and with the products' parting, by detailed balance with such a meeting (or for a single product, with its falling apart at kT/h). They're forward rates, in the limit of high pressure, with any complex in a steady state. An error of 10 kJ/mol changes one eightfold at 300 °C. The shared entropies' error can be tenfold too, and isn't in the spread."}, "known_errors": ["Against measurements on small molecules, ωB97M-V missed three of our five marks. Its reaction enthalpies are off by 7 kJ/mol on average (8%) in 27 cases with no transition metal, which passed, and by 20 (24%) in 14 with one, which missed. Its 16 rates of abstraction are off threefold on average, which passed. Its 12 other rates are off twentyfold, and their changes between like cases by 106%, which missed. The worst are its only two of transition metals: Ti(NMe2)4 with NH3 is ten million times too slow, for no known reason, and Fe(CO)4 with H2, which changes spin, 20,000 times too fast. Its 20 activation energies are off by 7 kJ/mol (42%), which missed. In that order CCSD(T), which lacks that Ti case, is off by 6%, 16%, elevenfold, eightfold and 21%. Four more cases have no calculated rate. Nearly all the rates are of silanes and germanes, and none is of Mo, W, Ru, Rh or Ir, nor of an exchange between centres, a silylation, an addition to an oxo or a transfer of O.", "In 47 random cases with a rate, most of them small, a separate search from other random starts gave one over ten times higher in 1 (2%), by 300,000 times, and over ten times lower in 2.", "DFT refines only the potential's lowest saddle for a stage, unless that fails. "], "molecules": {"SiH2I2": {"spin": "singlet", "reacting_bonds": ["Si–I 2.41 Å, order 1.18"], "charges_e": ["Si +0.24"], "dipole_D": 0.84, "symmetry_number": 2}, "CH3SH": {"spin": "singlet", "reacting_bonds": ["H–S 1.34 Å, order 0.98"], "dipole_D": 1.59, "symmetry_number": 1}, "SiH2ISCH3": {"spin": "singlet", "reacting_bonds": ["Si–S 2.10 Å, order 1.20"], "charges_e": ["Si +0.26"], "dipole_D": 1.47, "symmetry_number": 1}, "HI": {"spin": "singlet", "reacting_bonds": ["H–I 1.61 Å, order 0.99"], "dipole_D": 0.51, "symmetry_number": 1}}, "reaction_enthalpy_at_298_K_kJ_mol": {"ωB97M-V": 12.9, "PW6B95-D3(BJ)": 14.8, "PBE0-D3(BJ)": 13.9, "r²SCAN-D4": 12.4, "CCSD(T)": 14.0, "range": "2.4 kJ/mol, 18% of their mean size", "signs": "agree"}, "of_which_zero_point_kJ_mol": -5.4, "reaction_entropy_at_298_K_J_mol_K": -9.2, "ωB97M-V_reaction_free_energy_at_1_bar_kJ_mol": {"100 °C": 16.5, "200 °C": 17.6, "300 °C": 18.5, "400 °C": 19.4}, "paths": [{"whole_spin": "singlet", "tries": 192, "path": "The lowest found. A lower one may exist.", "stages": [{"saddle_between": "the reactants' complex and the products' complex, by descents in DFT", "imaginary_mode_cm-1": "200i", "enthalpy_over_the_free_reactants_at_298_K_kJ_mol": {"ωB97M-V": 68.8, "PW6B95-D3(BJ)": 60.6, "PBE0-D3(BJ)": 47.7, "r²SCAN-D4": 50.1, "CCSD(T)": 72.6, "range": "24.9 kJ/mol, 42% of their mean size", "signs": "agree"}, "of_which_zero_point_kJ_mol": 1.2, "entropy_at_298_K_J_mol_K": -166.6, "parting": ["Si–I 3.05 Å, order 0.45", "H–S 1.43 Å, order 0.72"], "forming": ["Si–S 2.22 Å, order 0.87", "H–I 2.18 Å, order 0.27"], "charge_on_the_first_reactants_atoms_e": -0.35, "structure_Å": "I 0.00 0.00 0.00; Si 0.64 0.80 -2.87; H 0.05 2.03 -2.34; H -0.06 -0.45 -3.15; I 1.42 1.56 -5.09; C 3.00 2.07 -1.45; H 3.00 2.75 -2.31; H 2.21 2.35 -0.73; H 3.98 2.07 -0.96; S 2.67 0.40 -2.05; H 2.00 -0.07 -0.87"}]}], "rates": {"°C": [100, 200, 300, 400], "log10_rate_constant_cm3_per_molecule_and_s": {"ωB97M-V": [-24.8, -22.6, -21.1, -20.1], "PW6B95-D3(BJ)": [-23.6, -21.7, -20.4, -19.4], "PBE0-D3(BJ)": [-21.8, -20.3, -19.2, -18.4], "r²SCAN-D4": [-22.2, -20.5, -19.4, -18.6], "CCSD(T)": [-25.3, -23.0, -21.5, -20.4], "range": [3.5, 2.7, 2.3, 2.0]}, "ωB97M-V_log10_chance_per_collision": [-15.3, -13.2, -11.8, -10.7], "ωB97M-V_limited_at_300_°C_by": "a saddle", "ωB97M-V_tunnelling_factor_at_the_highest_saddle": [1.0, 1.0, 1.0, 1.0]}, "doubts": ["Some of these results are doubtful; see the notes after them."], "notes_on_the_results": {"doubts": ["On the potential the singlet saddle's descent towards the reactants stops in a strained form, about 58 kJ/mol over them. The way between the two wasn't sought, so the barrier may be higher."]}, "run_times": ["search over shapes, conformers and spins, with the learned potential OrbMol-v2, 4 runs (2 to 9 atoms): 7 to 23 s each on 4 vCPUs (AMD EPYC, Intel Xeon).", "ωB97X-D3(BJ) relaxations and vibrations, and single points in four functionals, in PySCF, 3 runs (2 to 6 atoms): 11 to 118 s each on 4 vCPUs (AMD EPYC).", "ωB97X-D3(BJ) relaxations and vibrations, and single points in four functionals, in PySCF (9 atoms): 152 s on 8 vCPUs (AMD EPYC).", "search for a reaction's path, with the learned potential OrbMol-v2, 2 runs (11 atoms): 181 to 336 s each on 16 vCPUs (AMD EPYC, Intel Xeon).", "ωB97X-D3(BJ) saddle search and vibrations, and single points in four functionals, in PySCF (11 atoms): 786 s on 8 vCPUs (AMD EPYC).", "CCSD(T) in a triple-zeta basis, and MP2 in that and a quadruple-zeta one, in PySCF (11 atoms): 2,557 s on 16 vCPUs (Intel Xeon).", "CCSD(T) in a triple-zeta basis, and MP2 in that and a quadruple-zeta one, in PySCF, 2 runs (5 to 9 atoms): 122 to 417 s each on 8 vCPUs (AMD EPYC).", "CCSD(T) in a triple-zeta basis, and MP2 in that and a quadruple-zeta one, in PySCF, 2 runs (2 to 6 atoms): 5 to 28 s each on 4 vCPUs (AMD EPYC)."]}